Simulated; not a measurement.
{"title": "In dissolved in ordered TiAlN₂", "series": ["Guests in ordered TiAlN₂, between the sites", "Guests in ordered TiAlN₂, on the Al site", "Guests in ordered TiAlN₂, on the N site", "Guests in ordered TiAlN₂, on the Ti site", "In in conducting nitrides, between the sites", "In in conducting nitrides, on a metal's site", "In in conducting nitrides, on a non-metal's site"], "method": "Plane-wave PAW DFT in our DFT code, in a neutral periodic cell of the ideal crystal, of fixed size, at 0 K, with no zero-point energy or spin–orbit coupling. The learned potential PET-OMat-S 1.0 proposed starting structures, and gives none of the values. r²SCAN relaxed them with quicker settings: a 2×2×2 k-mesh, a smearing of 0.2 eV, coarser grids, larger cores for a host's late metals, and plane waves that fade out around 390 eV. r²SCAN's energies are single points at those structures, on a 6×6×6 mesh (interpolated from a coarser one) with that cutoff at 510 eV and a search for lower electronic and magnetic states, and are extrapolated from a smearing of 0.1 eV to none. PBEsol, RPBE and optB86b-vdW gave single points on the coarse mesh, with spin only where r²SCAN has moments and with those structures stretched to each one's own lattice, and take r²SCAN's correction for the mesh.", "definitions": "A solution energy is that of putting one guest atom in the crystal, and is positive where that costs energy. The guest comes from body-centred tetragonal In. A removed host atom joins its own pure element (hexagonal close-packed Ti; face-centred cubic Al; N₂ gas), so energies for different sites aren't for one equilibrium. A relaxation volume is by how much the defect would swell the crystal at a fixed shape (which the bulk modulus also assumes), from the cell's pressure. The strain energy is roughly what that swelling would take off the solution energy, and hasn't been taken off.", "known_errors": "These solution energies haven't been checked against measurements. In tests, a final mesh 1.6 times as dense moved 9 solution energies by 0.03 eV on average (0.9% of their size, and 0.06 eV at most). Cells of twice the size moved 15 solution energies by 0.05 eV on average (1.4% of their size, and 0.19 eV at most). VASP in our DFT code's place moved 9 solution energies by 0.01 eV on average (0.3% of their size, and 0.03 eV at most).", "host": {"name": "ordered TiAlN₂", "structure": "rock salt with its two metals in the γ-LiFeO₂ order, as a model of the random alloy", "space_group": "I4_1/amd (141)", "r²SCAN lattice constants, Å": [4.155, 4.155, 8.316], "r²SCAN bulk modulus, GPa": 278, "supercell": "128 sites, at least 11.75 Å from their images", "formation energy, eV per atom": {"r²SCAN": -1.56, "PBEsol": -1.51, "RPBE": -1.14, "optB86b-vdW": -1.54}, "r²SCAN mean Bader charges, e": {"Ti": 1.85, "Al": 2.54, "N": -2.19}}, "sites": {"on the Ti site": {"solution energy, eV": {"against pure Ti": {"r²SCAN": 5.45, "PBEsol": 5.6, "RPBE": 5.39, "optB86b-vdW": 5.62}}, "agreement": "r²SCAN, PBEsol, RPBE and optB86b-vdW put it from 5.39 to 5.62 eV, a spread of 4% of r²SCAN's value.", "in r²SCAN": {"guest's nearest atoms' distances, Å": {"N": [2.15, 2.15, 2.15, 2.15, 2.23, 2.23]}, "guest's Bader charge, e": 1.74, "guest's Bader volume, Å³": 10.1, "guest's moment, μB": 0.0, "relaxation volume, Å³": 7.1, "those distances in the perfect crystal, Å": {"N": [2.08, 2.08, 2.08, 2.08, 2.18, 2.18]}, "guest's distance from the site, Å": 0.0, "largest move of a host atom, Å": 0.09, "strain energy of the fixed cell, eV": 0.04, "atoms around the guest (x y z from it, Å)": "N 0.00 -2.15 -0.10; N 0.00 2.15 -0.10; N -2.15 0.00 0.09; N 2.15 0.00 0.10; N 0.00 0.00 2.23; N 0.00 0.00 -2.23; Al -2.09 0.00 2.09; Al 2.09 0.00 2.09; Al 0.00 2.09 -2.09; Al 0.00 -2.09 -2.09; Al -2.09 -2.09 0.00; Al -2.09 2.09 0.00; Al 2.09 -2.09 0.00; Al 2.09 2.09 0.00; Ti 0.00 2.13 2.15; Ti 0.00 -2.13 2.15; Ti -2.13 0.00 -2.15; Ti 2.13 0.00 -2.15"}}, "on the Al site": {"solution energy, eV": {"against pure Al": {"r²SCAN": 4.6, "PBEsol": 4.66, "RPBE": 4.57, "optB86b-vdW": 4.74}}, "agreement": "r²SCAN, PBEsol, RPBE and optB86b-vdW put it from 4.57 to 4.74 eV, a spread of 4% of r²SCAN's value.", "in r²SCAN": {"guest's nearest atoms' distances, Å": {"N": [2.12, 2.12, 2.21, 2.21, 2.21, 2.21]}, "guest's Bader charge, e": 1.72, "guest's Bader volume, Å³": 10.1, "guest's moment, μB": 0.0, "relaxation volume, Å³": 9.1, "those distances in the perfect crystal, Å": {"N": [1.98, 1.98, 2.08, 2.08, 2.08, 2.08]}, "guest's distance from the site, Å": 0.0, "largest move of a host atom, Å": 0.14, "strain energy of the fixed cell, eV": 0.06, "atoms around the guest (x y z from it, Å)": "N 0.00 0.00 -2.12; N 0.00 0.00 2.12; N 0.00 2.21 0.11; N -2.21 0.00 -0.11; N 2.21 0.00 -0.11; N 0.00 -2.21 0.11; Ti 2.11 2.10 0.00; Ti -2.11 2.10 0.00; Ti 2.10 -2.10 0.00; Ti -2.10 -2.10 0.00; Ti 2.10 0.00 2.11; Al 2.11 0.00 -2.10; Al -2.11 0.00 -2.10; Al 0.00 2.11 2.10; Ti -2.10 0.00 2.11; Ti 0.00 2.10 -2.11; Ti 0.00 -2.10 -2.11; Al 0.00 -2.11 2.10"}}, "on the N site": {"solution energy, eV": {"against pure N": {"r²SCAN": 14.35, "PBEsol": 13.37, "RPBE": 12.7, "optB86b-vdW": 13.49}}, "agreement": "r²SCAN, PBEsol, RPBE and optB86b-vdW put it from 12.70 to 14.35 eV, a spread of 11% of r²SCAN's value.", "in r²SCAN": {"guest's nearest atoms' distances, Å": {"Al": [2.32, 2.37, 2.37], "Ti": [2.34, 2.34, 2.36], "N": [2.91, 2.91, 2.95, 2.95, 3.0, 3.01, 3.01, 3.01]}, "guest's Bader charge, e": -1.29, "guest's Bader volume, Å³": 19.3, "guest's moment, μB": 0.0, "relaxation volume, Å³": 22.7, "those distances in the perfect crystal, Å": {"Al": [1.98, 2.08, 2.08], "Ti": [2.08, 2.08, 2.18]}, "guest's distance from the site, Å": 0.07, "largest move of a host atom, Å": 0.3, "strain energy of the fixed cell, eV": 0.39, "atoms around the guest (x y z from it, Å)": "Al 0.01 0.00 2.32; Ti -2.34 0.00 0.01; Ti 2.34 0.00 0.01; Ti 0.00 0.00 -2.36; Al 0.00 -2.37 -0.04; Al 0.01 2.37 -0.04; N 0.00 -2.13 1.98; N 0.00 2.14 1.98; N 0.00 -2.12 -2.05; N 0.00 2.12 -2.05; N -2.14 -2.11 -0.12; N -2.13 2.11 -0.12; N 2.14 -2.11 -0.12; N 2.14 2.11 -0.12; N -2.13 0.00 2.20; N -2.10 0.00 -2.23; N 2.14 0.00 2.20; N 2.11 0.00 -2.23"}}, "added, as an interstitial": {"solution energy, eV": {"r²SCAN": 12.82, "PBEsol": 12.45, "RPBE": 12.05, "optB86b-vdW": 12.39}, "agreement": "r²SCAN, PBEsol, RPBE and optB86b-vdW put it from 12.05 to 12.82 eV, a spread of 6% of r²SCAN's value.", "in r²SCAN": {"form": "The guest is on a site of Ti, 0.03 Å from its centre. An atom of Ti (3.0 Å from the guest) stands on a site of Al. An atom of Al (3.4 Å from the guest) lies off the sites, 1.77 Å from an atom of N.", "guest's nearest atoms' distances, Å": {"N": [2.15, 2.15, 2.16, 2.17, 2.24, 2.25]}, "guest's Bader charge, e": 1.73, "guest's Bader volume, Å³": 10.3, "guest's moment, μB": 0.01, "relaxation volume, Å³": 29.8, "atoms around the guest (x y z from it, Å)": "N -0.07 2.15 0.00; N -2.15 0.00 -0.11; N -0.03 -2.16 0.08; N 2.16 -0.18 -0.15; N -0.02 -0.09 2.23; N -0.05 -0.03 -2.25; Al 1.79 -0.40 -2.31; Al -2.10 -2.08 0.01; Al -0.04 -2.11 2.08; Al -2.13 2.07 -0.03; Ti 2.07 0.01 2.13; Al -2.12 -0.01 -2.10; Al 2.05 -2.17 0.00; Ti -2.11 0.03 2.14; Ti -0.07 2.11 2.15; Al 1.77 2.47 0.14; Ti -0.06 2.14 -2.18; Ti -0.10 -2.20 -2.15; Al 3.09 1.02 -1.05", "strain energy of the fixed cell, eV": 0.67}}}, "run_times": ["r²SCAN relaxation of the perfect supercell, in our DFT code (128 atoms): 61 s on 16 vCPUs (AMD EPYC).", "r²SCAN single points at the full cutoff, on the fine mesh with a search for lower electronic states, and on the coarse mesh, in our DFT code (128 atoms): 960 s on 16 vCPUs (AMD EPYC).", "single points in PBEsol, RPBE, optB86b-vdW, in our DFT code (128 atoms): 77 s on 8 vCPUs (AMD EPYC).", "relaxations of a reference crystal or molecule in each functional, in our DFT code, 10 runs (1 to 8 atoms): 6 to 107 s each on 8 vCPUs (AMD EPYC, Intel Xeon).", "a search for single sites' forms with the learned potential PET-OMat-S 1.0, which only proposes structures, 3 runs (128 atoms): 75 to 102 s each on 4 vCPUs (AMD EPYC).", "r²SCAN relaxations of one site, in our DFT code, 3 runs (128 atoms): 36 to 109 s each on 8 vCPUs (AMD EPYC, Intel Xeon).", "r²SCAN single points at the full cutoff, on the fine mesh with a search for lower electronic states, and on the coarse mesh, in our DFT code, 5 runs (128 to 129 atoms): 40 to 97 s each on one H100.", "single points in PBEsol, RPBE, optB86b-vdW, in our DFT code, 4 runs (128 to 129 atoms): 12 to 34 s each on one H100.", "a search for forms and paths with the learned potential PET-OMat-S 1.0, which only proposes structures, 2 runs (129 atoms): 4,107 to 5,041 s each on 8 vCPUs (AMD EPYC).", "a stretch of the search for the lowest path, which is many r²SCAN relaxations and elastic bands, in our DFT code (129 atoms): 422 s on one H100."]}